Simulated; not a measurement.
{"material": "P2₁/m ZrTe₃(10-1) on I-42d CuAlSe₂(110)", "family": "metals on semiconductors and insulators", "design": {"substrate": "CuAlSe2", "film": "ZrTe3", "fit": 1}, "method": "One abrupt interface between two stoichiometric slabs in vacuum, at 0 K, with the film strained to the substrate. Indices are on the axes of each space group's standard setting. Each crystal was relaxed beforehand in r²SCAN+rVV10 in VASP. The learned potential PET-MAD ranked its faces and endings, and with D3 chose the arrangement, and but for magnetic metals and some other magnets set the film's thinning and inner displacements and each slab's far face, which DFT holds as they are. r²SCAN+rVV10 in our DFT code (PAW, 480 eV, dipole correction) relaxed up to 6 Å on each side of the interface, and the same atoms of each slab alone, for up to three pairs of endings. The values are those of the pair with the highest work of separation less the cost of its two cuts, which is the potential's less what the bare slabs gain in DFT. Band edges are those of the unstrained bulk crystals in HSE06, plus any spin–orbit shift from r²SCAN in VASP, lined up by the atoms' potentials in each slab's middle, and followed to the interface along any field there.", "check_against_measurements": {"summary": "The barriers were compared with published measurements on 249 pairs, whatever face was measured and with a pair's two barriers related by its measured gap, and were 0.45 eV off for electrons and 0.53 for holes (root mean square), with the largest misses on wide gaps. Their differences between two substrates under one metal beat predicting none, though for electrons only narrowly without the gaps of over 5 eV, but those between two metals on one substrate didn't: they were 0.44 eV off against 0.38, though 70% of those measured at 0.2 eV or more had the right sign. The works were compared with those of 62 pairs, mostly from liquid drops on ceramics or glass and then raised by 28% (the median by which the solid metals' calculated surface energies exceed their liquids' measured surface tensions), and were 0.76 J/m² too high on average, most of all on nitrides, SiC and diamond, and their differences were worse than predicting none (1.04 against 0.54 J/m²). The dipole is unchecked. Where two metals' barriers were calculated to differ by 0.65 eV or more, the measured difference was typically a third of that, so a ranking of metals is the calculation's, and may not hold in real contacts. The 25 electron barriers that were calculated at 0.6 eV or less, with 1.5 eV or more for holes, were 0.5 eV too low on average. About a fifth of the library was added after this comparison: most of its magnets, ordered alloys and semimetals, every crystal of over 24 atoms, and those with Pr, Nd or a noble gas. Eleven electron barriers with those metals, seven of them Cr's, were then 0.77 eV off, or 0.43 without Cr on BN, which was 2.2 eV too low. Three more were stopped unfinished.", "properties": {"electron barrier": {"bar": "missed, with an error in a change of substrate of 0.63 eV, against a bar of 0.40 and 1.31 for predicting no change", "least_change_taken_as_resolved": "0.65 eV"}, "hole barrier": {"bar": "missed, with an error in a change of substrate of 0.80 eV, against a bar of 0.40 and 1.71 for predicting no change", "least_change_taken_as_resolved": "0.8 eV"}}, "failed": {"a barrier's change between two metals on one substrate": "an error of 0.44 eV, against a bar of 0.40 and 0.38 for predicting no change", "work of separation": "an error in a change of 1.04 J/m², against a bar of 0.45 and 0.54 for predicting no change"}}, "known_limit": "Against measurements of liquid metals on crystals with a gap, this method's works of separation did worse than predicting no change. They are those of ideal, clean faces, and can be many times the measured ones, above all on diamond, SiC and nitrides. Our DFT code often warns that a k-mesh, which is shifted off Γ, lacks the crystal's symmetry. For 107 bulk crystals with that warning, the HSE06 gaps were within 0.1 eV of VASP's. Its effect on the slabs is untested.", "warnings": ["Nothing tests how far the two crystals would react in time, or whether this interface could be grown. Other faces, endings or oxygen contents can give very different values."], "substrate": {"formula": "CuAlSe2", "space_group": "I-42d", "lattice_lengths_A": [5.575, 5.575, 11.013], "face": "(110)", "cells_in_the_ending": 1, "outer_planes_before_relaxing": "CuAlSe₂, CuAlSe₂ at 2.0 Å", "on_the_relaxed_bare_face": "each element's outermost atom lies at a depth of 0.0 Å for Se, 1.0 Å for Cu and 1.1 Å for Al", "hse06_gap_eV": 2.31, "r2scan_rvv10_gap_without_spin_orbit_coupling_eV": 1.52, "spin_orbit_coupling_included": true, "bare_ionisation_energy_eV": 5.99, "bare_electron_affinity_eV": 3.68}, "film": {"formula": "ZrTe3", "space_group": "P2_1/m", "lattice_lengths_A": [5.916, 3.972, 10.22], "face": "(10-1)", "cells_in_the_ending": 1, "outer_planes_before_relaxing": "Te₃, Zr at 0.9 Å, Zr at 2.2 Å, Te₃ at 2.9 Å", "on_the_relaxed_bare_face": "each element's outermost atom lies at a depth of 0.0 Å for Te and 1.1 Å for Zr", "note": "The lattice lengths are the unstrained crystal's, and the bare levels the strained film's.", "bare_work_function_eV": 4.64}, "fit": "2 cells of ZrTe₃(10-1) on 2 of CuAlSe₂(110), with [010] along [1-10], in 86.8 Å² and 144 atoms; the film is strained by −0.7% and −0.8% in the plane and +0.7% along its normal", "values": {"electron_barrier_eV": 1.45, "hole_barrier_eV": 0.86, "work_of_separation_J_per_m2": 0.55, "shortest_distance_across_A": 2.56, "interface_dipole_eV": -0.49}, "standard_errors": {}, "definitions": {"electron_barrier_eV": "The substrate's conduction edge less the Fermi level.", "hole_barrier_eV": "The Fermi level less the substrate's valence edge.", "work_of_separation_J_per_m2": "The energy to part the interface into two relaxed slabs, with the film still strained.", "shortest_distance_across_A": "The shortest distance between an atom of the substrate and one of the film.", "interface_dipole_eV": "How far joining raises the film's levels against the substrate's, from where a common vacuum level puts them."}, "search": ["the learned potential PET-MAD, with D3's dispersion, relaxed 32 placings, and has a work of separation of 0.54 J/m² for this one", "CuAlSe₂ ends, before relaxing and in one cell of its face, in CuAlSe₂, CuAlSe₂ at 2.0 Å", "ZrTe₃ ends, before relaxing and in one cell of its face, in Te₃, Zr at 0.9 Å, Zr at 2.2 Å, Te₃ at 2.9 Å"], "other_endings": [], "bonding": "shortest distance across 2.56 Å (Te–Cu, the film's atom first); contacts within 1.17 times their covalent radii and 0.7 Å of both atoms' shortest: Te–Cu 2.3 per nm² at 2.56–2.87 Å, Te–Al 2.3 per nm² at 2.64–2.65 Å, Te–Se 2.3 per nm² at 2.82–2.96 Å, Zr–Se 2.3 per nm² at 3.10–3.31 Å", "structure": {"cell_A": [[4.59, 6.411, 0.0], [-8.954, 6.411, 0.0], [0.0, 0.0, 51.84]], "symbols": "Se Cu Al Se Se Cu Al Se Se Cu Al Se Se Cu Al Se Se Cu Al Se Se Cu Al Se Se Cu Al Se Se Cu Al Se Se Cu Al Se Se Cu Al Se Se Cu Al Se Se Cu Al Se Se Cu Al Se Se Cu Al Se Se Cu Al Se Se Cu Al Se Se Cu Al Se Se Cu Al Se Se Cu Al Se Se Cu Al Se Se Cu Al Se Se Cu Al Se Se Cu Al Se Se Cu Al Se Te Te Te Zr Zr Te Te Te Te Te Te Zr Zr Te Te Te Te Te Te Zr Zr Te Te Te Te Te Te Zr Zr Te Te Te Te Te Te Zr Zr Te Te Te Te Te Te Zr Zr Te Te Te", "substrate_atoms": 96, "positions_from_the_learned_potential_A": [[-5.52, 8.85, 6.76], [-3.67, 9.81, 7.77], [-5.88, 6.84, 7.8], [-1.09, 5.7, 7.16], [2.34, 5.48, 9.1], [-6.41, 9.32, 8.91], [-2.23, 6.4, 9.11], [0.11, 2.39, 9.17], [-1.07, 5.61, 11.09], [-5.56, 6.39, 11.02], [-3.24, 9.63, 11.08], [-5.5, 8.81, 11.1], [0.03, 2.41, 13.05], [-2.18, 6.41, 13.05], [2.3, 3.21, 13.05], [2.32, 5.6, 13.06], [-5.54, 8.81, 15.02], [-3.27, 9.62, 15.03], [-5.57, 6.41, 15.03], [-1.06, 5.62, 15.03], [2.33, 5.62, 16.99], [2.3, 3.21, 17.0], [-2.18, 6.41, 17.0], [0.02, 2.4, 17.01], [-1.07, 5.6, 18.96], [-5.57, 6.41, 18.97], [-3.27, 9.62, 18.97], [-5.54, 8.82, 18.98], [0.03, 2.41, 20.93], [-2.18, 6.41, 20.94], [2.3, 3.21, 20.94], [2.32, 5.6, 20.95], [-5.54, 8.81, 22.9], [-3.27, 9.62, 22.91], [-5.57, 6.41, 22.91], [-1.06, 5.62, 22.92], [2.37, 5.56, 24.84], [-6.58, 9.55, 24.97], [-2.21, 6.43, 24.86], [0.08, 2.37, 24.86], [-0.99, 5.58, 26.72], [-5.55, 6.41, 26.94], [-3.28, 9.59, 26.92], [-5.56, 8.83, 27.03], [-0.16, 2.5, 28.79], [4.14, 6.55, 28.44], [2.08, 3.41, 28.84], [2.0, 5.76, 28.97], [-3.34, 2.43, 6.76], [-1.49, 3.4, 7.77], [0.89, 6.84, 7.8], [-7.86, 5.7, 7.16], [-4.43, 5.48, 9.1], [0.36, 9.32, 8.91], [4.54, 6.4, 9.11], [-2.07, 8.8, 9.17], [-3.26, 12.02, 11.09], [1.21, 6.39, 11.02], [-1.06, 3.22, 11.08], [-3.32, 2.4, 11.1], [-2.15, 8.82, 13.05], [-0.0, 0.0, 13.05], [0.11, 9.62, 13.05], [-4.45, 5.6, 13.06], [1.23, 8.81, 15.02], [-1.09, 3.21, 15.03], [1.2, 6.41, 15.03], [-7.83, 5.62, 15.03], [-4.44, 5.62, 16.99], [-4.48, 3.21, 17.0], [-0.0, 0.0, 17.0], [-2.16, 8.81, 17.01], [-3.25, 12.01, 18.96], [1.2, 6.41, 18.97], [-1.09, 3.21, 18.97], [-3.35, 2.41, 18.98], [-2.15, 8.82, 20.93], [-0.0, 0.0, 20.94], [-4.48, 3.21, 20.94], [-4.45, 5.6, 20.95], [1.23, 8.81, 22.9], [-1.09, 3.21, 22.91], [1.2, 6.41, 22.91], [-7.83, 5.62, 22.92], [-4.48, 5.65, 24.89], [0.04, 9.65, 24.82], [-4.34, 12.8, 24.9], [-2.22, 8.83, 24.89], [-3.25, 12.01, 26.92], [1.3, 6.41, 26.8], [-1.12, 3.21, 26.75], [1.24, 8.8, 26.71], [-1.96, 8.63, 28.65], [-2.03, 6.19, 28.78], [-4.33, 3.14, 28.75], [-4.29, 5.49, 28.73], [-4.11, 10.12, 45.08], [-0.48, 9.94, 44.85], [1.73, 5.94, 45.0], [4.48, 6.4, 44.01], [-2.36, 8.86, 42.86], [0.53, 9.22, 42.37], [2.25, 5.57, 42.26], [-2.81, 11.61, 41.86], [-2.18, 8.74, 39.71], [1.58, 8.49, 39.43], [-5.53, 11.12, 39.41], [-2.68, 11.51, 38.79], [-0.37, 7.44, 37.46], [2.48, 7.83, 36.85], [-4.64, 10.48, 36.81], [-0.86, 10.21, 36.55], [-0.22, 7.37, 34.26], [3.6, 7.04, 33.92], [-3.53, 9.68, 34.07], [-0.74, 10.14, 33.33], [1.59, 5.96, 32.01], [4.41, 6.45, 31.32], [-2.85, 9.21, 31.45], [1.09, 8.82, 31.15], [-6.41, 6.91, 45.08], [-2.78, 6.74, 44.85], [-0.57, 2.74, 45.0], [2.18, 3.19, 44.01], [-4.66, 5.66, 42.86], [-1.77, 6.01, 42.37], [-0.05, 2.36, 42.26], [-5.1, 8.4, 41.86], [-4.48, 5.54, 39.71], [-0.71, 5.28, 39.43], [-7.82, 7.91, 39.41], [-4.97, 8.31, 38.79], [-2.67, 4.24, 37.46], [0.19, 4.63, 36.85], [-6.93, 7.28, 36.81], [-3.15, 7.0, 36.55], [-2.54, 4.11, 34.27], [1.12, 3.96, 34.12], [-5.81, 6.5, 34.08], [-3.01, 6.88, 33.33], [-0.64, 2.88, 32.05], [-6.67, 9.49, 31.41], [-5.11, 5.98, 31.39], [-1.2, 5.62, 31.14]], "relaxed_positions_A": [[-5.52, 8.85, 6.76], [-3.67, 9.81, 7.77], [-5.88, 6.84, 7.8], [-1.09, 5.7, 7.16], [2.34, 5.48, 9.1], [-6.41, 9.32, 8.91], [-2.23, 6.4, 9.11], [0.11, 2.39, 9.17], [-1.07, 5.61, 11.09], [-5.56, 6.39, 11.02], [-3.24, 9.63, 11.08], [-5.5, 8.81, 11.1], [0.03, 2.41, 13.05], [-2.18, 6.41, 13.05], [2.3, 3.21, 13.05], [2.32, 5.6, 13.06], [-5.54, 8.81, 15.02], [-3.27, 9.62, 15.03], [-5.57, 6.41, 15.03], [-1.06, 5.62, 15.03], [2.33, 5.62, 16.99], [2.3, 3.21, 17.0], [-2.18, 6.41, 17.0], [0.02, 2.4, 17.01], [-1.07, 5.6, 18.96], [-5.57, 6.41, 18.97], [-3.27, 9.62, 18.97], [-5.54, 8.82, 18.98], [0.03, 2.41, 20.93], [-2.18, 6.41, 20.94], [2.3, 3.21, 20.94], [2.32, 5.6, 20.95], [-5.54, 8.81, 22.9], [-3.27, 9.62, 22.91], [-5.57, 6.41, 22.91], [-1.06, 5.62, 22.92], [2.38, 5.56, 24.85], [-6.59, 9.55, 24.97], [-2.21, 6.43, 24.86], [0.08, 2.37, 24.86], [-0.98, 5.59, 26.72], [-5.55, 6.41, 26.94], [-3.29, 9.6, 26.92], [-5.57, 8.83, 27.04], [-0.17, 2.5, 28.8], [4.14, 6.55, 28.44], [2.06, 3.43, 28.82], [2.01, 5.78, 28.96], [-3.34, 2.43, 6.76], [-1.49, 3.4, 7.77], [0.89, 6.84, 7.8], [-7.86, 5.7, 7.16], [-4.43, 5.48, 9.1], [0.36, 9.32, 8.91], [4.54, 6.4, 9.11], [-2.07, 8.8, 9.17], [-3.26, 12.02, 11.09], [1.21, 6.39, 11.02], [-1.06, 3.22, 11.08], [-3.32, 2.4, 11.1], [-2.15, 8.82, 13.05], [0.0, 0.0, 13.05], [0.11, 9.62, 13.05], [-4.45, 5.6, 13.06], [1.23, 8.81, 15.02], [-1.09, 3.21, 15.03], [1.2, 6.41, 15.03], [-7.83, 5.62, 15.03], [-4.44, 5.62, 16.99], [-4.48, 3.21, 17.0], [0.0, 0.0, 17.0], [-2.16, 8.81, 17.01], [-3.25, 12.01, 18.96], [1.2, 6.41, 18.97], [-1.09, 3.21, 18.97], [-3.35, 2.41, 18.98], [-2.15, 8.82, 20.93], [0.0, 0.0, 20.94], [-4.48, 3.21, 20.94], [-4.45, 5.6, 20.95], [1.23, 8.81, 22.9], [-1.09, 3.21, 22.91], [1.2, 6.41, 22.91], [-7.83, 5.62, 22.92], [-4.48, 5.64, 24.9], [0.04, 9.66, 24.82], [-4.33, 12.8, 24.9], [-2.22, 8.83, 24.9], [-3.24, 12.01, 26.92], [1.29, 6.42, 26.79], [-1.13, 3.21, 26.75], [1.24, 8.81, 26.71], [-1.96, 8.62, 28.67], [-2.01, 6.18, 28.78], [-4.34, 3.15, 28.76], [-4.28, 5.5, 28.74], [-4.11, 10.11, 45.11], [-0.48, 9.93, 44.88], [1.73, 5.93, 45.03], [4.48, 6.39, 44.04], [-2.36, 8.85, 42.89], [0.53, 9.21, 42.4], [2.25, 5.56, 42.28], [-2.8, 11.6, 41.89], [-2.18, 8.73, 39.74], [1.59, 8.48, 39.46], [-5.52, 11.11, 39.44], [-2.67, 11.51, 38.82], [-0.37, 7.43, 37.49], [2.48, 7.83, 36.88], [-4.63, 10.48, 36.84], [-0.86, 10.2, 36.58], [-0.23, 7.36, 34.28], [3.63, 7.03, 33.94], [-3.53, 9.68, 34.07], [-0.73, 10.13, 33.34], [1.59, 5.98, 32.03], [4.38, 6.44, 31.31], [-2.85, 9.22, 31.43], [1.08, 8.83, 31.17], [-6.4, 6.9, 45.11], [-2.77, 6.73, 44.88], [-0.57, 2.73, 45.03], [2.19, 3.18, 44.04], [-4.65, 5.65, 42.89], [-1.76, 6.01, 42.4], [-0.04, 2.35, 42.28], [-5.1, 8.39, 41.89], [-4.48, 5.53, 39.74], [-0.71, 5.27, 39.46], [-7.82, 7.9, 39.44], [-4.97, 8.3, 38.82], [-2.66, 4.23, 37.49], [0.19, 4.62, 36.88], [-6.93, 7.27, 36.84], [-3.15, 6.99, 36.58], [-2.53, 4.13, 34.28], [1.14, 3.95, 34.12], [-5.82, 6.5, 34.1], [-3.01, 6.89, 33.34], [-0.67, 2.88, 32.05], [-6.7, 9.51, 31.43], [-5.12, 5.99, 31.38], [-1.21, 5.63, 31.15]], "largest_force_eV_per_A": 0.062}, "run_times": ["structure search with the learned potential PET-MAD and D3 (144 atoms): 248 s on 16 vCPUs (Intel Xeon).", "r²SCAN+rVV10 potentials and edges of a bulk crystal in our DFT code (8 atoms): 7 s on 16 vCPUs (AMD EPYC).", "HSE06 band edges of a bulk crystal in our DFT code (8 atoms): 10 s on 16 vCPUs (AMD EPYC).", "r²SCAN+rVV10 relaxation of a slab in our DFT code, 3 runs (48 to 144 atoms): 43 to 320 s each on 16 vCPUs (AMD EPYC, Intel Xeon).", "r²SCAN+rVV10 single point of a slab in our DFT code, 3 runs (48 to 144 atoms): 64 to 559 s each on 16 vCPUs (Intel Xeon)."]}